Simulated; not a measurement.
{"film": "amorphous In–Zn oxide (In:Zn = 1:2)", "defect": "an added H₂ molecule", "series": "H₂ molecules in amorphous In–Zn oxide (In:Zn = 1:2), from site to site", "method": "Plane-wave PAW DFT in our DFT code, at the one k-point (¼, ¼, ¼) and at the film's own fixed lattice. r²SCAN found the structures, with the middle of a smooth cutoff at 330 eV in the searches and then at 540 eV. HSE06, DD-PBE0 and HISS are single points at those structures, at 510 eV. DD-PBE0 has 1/ε∞ = 0.249 of exact exchange, by the film's calculated ε∞, and HISS is a double range-separated hybrid. An even number of electrons was relaxed without spin, and then tested for a lower magnetic state in r²SCAN, but in the hybrids only at saddles with a narrow gap. \"HSE06, relaxed\" is no single point, but has each structure converged again in HSE06. At each charge DFT relaxed starting structures about the site, and for a full shell that stayed there a learned potential proposed more. The lowest form at the site was taken, which needn't be the lowest in the cell. Where hops were searched, it then settled, step by step, into any lower minimum that it reaches with its electrons kept, either over less than 0.2 eV or, if that minimum is no hop away, by a way no higher than its lowest hop. Values are for the settled form unless they say otherwise. Only intact H₂ was searched, and a split pair may lie lower. Its turning is treated as a harmonic vibration, which is crude in a wide void. A hop moves an O or H by over 1.5 Å to another site, or changes what an H is bonded to. It keeps any trapped electrons at every minimum and saddle on its way, and in r²SCAN has a barrier back of at least 0.15 eV. Its barrier is r²SCAN's highest saddle over the start, with no zero-point energy or correction for images. Where it has several, those within 0.1 eV of that one were tested too, and some lower ones, as where its prefactor is large. Its rate adds the waiting time over any of them that lengthens the wait by a quarter or more in some method. An untested one may still be the slowest. A rate is along that one way, and counts no time in any minimum but the start. A hop's end may fall further. A single hop may be undone, so these aren't the activation energies of diffusion. Climbing-image nudged elastic bands (NEBs) ran towards the likeliest neighbouring minima. A saddle was sought at each hump, and any that converged was relaxed down both sides, until saddles, or NEBs with no hump, joined the two ends, or a few rounds had run. The lowest hops found are given, with each sort of end in turn. Rates are from harmonic transition-state theory with quantum modes and no thermal expansion, times Skodje and Truhlar's tunnelling factor for a parabolic barrier. A prefactor is one saddle's rate divided by exp(−barrier/kT), so it includes the zero-point energy, which the barrier leaves out. Every method's rate has r²SCAN's prefactor, in which any other mode within 15 cm⁻¹ of zero counts as 15. The modes are the whole cell's, at the lower cutoff. Structures and charges are r²SCAN's. In, Ga and Zn count as bonded to O within 2.65, 2.35 and 2.5 Å, and to H within 2.45, 2.2 and 2.25. A bond to O is broken or made if it passes that by 0.15 Å on both sides. Coordinates are in Å from the O, the vacant site, the H or the middle of two H.", "film's_making": "The film is modelled by 7 cubic, periodic and stoichiometric cells of 156 atoms, with no surface and no hydrogen of their own. A learned potential cooled each from a melt, at 10 K/ps from 1,900 to 700 K, at no pressure. 1 more of this film's cells was dropped for beginning to crystallise. r²SCAN relaxed the cells to zero pressure, though a cube keeps a shear stress of about 1 GPa, and aged them: it put a vacancy (neutral, and +2) or a proton at each O, or a hydride beside each metal atom, relaxed, undid that and relaxed again, and kept any form that was over 0.04 eV lower with no O–O or metal–metal bond. A wider search can still find lower ones. A sputtered or ALD film isn't made so, and its structure may differ.", "known_errors": "At 34 sites r²SCAN's search was repeated with twice the effort and another seed. Of their 50 lowest barriers, 37 stayed within 0.05 eV. The rest moved by a median of 24%, and three several-fold, mostly as the defect began in another form. At the full cutoff and with opposite finite differences, 12 hops' r²SCAN prefactors moved by 0.08 of a decade (root mean square; 20%), but the harmonic approximation itself wasn't tested. Converged again in cells eight times as large, in r²SCAN at the lower cutoff, 61 barriers moved by 0.10 eV (root mean square; 12% of their mean), and most where the defect rearranges the film widely. Nine more had saddles whose filled level lay over r²SCAN's conduction edge or within 0.3 eV of it, and at least four of those ionised. Even with their electrons kept at the defect, the nine fell by 25% on average (17% in HSE06 at those structures), and two by over 75%. At the same structures, 31 r²SCAN barriers differed in VASP by 0.05 eV (root mean square; 6%). Against the RPA at the same structures, 36 barriers of defects with H were on average 12% lower in r²SCAN, and 7 to 8% in HSE06 and DD-PBE0, while HISS's scattered by 12%. For 24 of bare vacancies, the root mean square difference was 5% in HSE06 and DD-PBE0, 10% in r²SCAN and 14% in HISS.", "lab_check": "We found no measured barrier or rate that is known to be this defect's, so these values are unchecked. Models of films' anneals and transistors' drift that were built on like calculations have missed their tests against measurements.", "cell": {"atoms": "In24 Zn48 O84", "side_Å": 12.46, "film's_density_g/cm³": 6.17}, "site": "cell 1, site 149, an O that was chosen beside its cell's widest void", "charges": [{"charge": "0", "start": {"hydrogen_is": "H₂", "hydrogen": [{"nearest_O_Å": 2.275, "other_H_Å": 0.749, "Bader_charge_e": -0.04}, {"nearest_O_Å": 2.057, "other_H_Å": 0.749, "Bader_charge_e": 0.01}]}, "search": "33 relaxations at neighbouring places, 30 NEBs and 36 saddles", "hops": [{"hop": "from H₂ to one H on metal and a hydroxyl", "saddles_on_the_way": 1, "H_moves_Å": [1.59, 1.35], "film's_change": {"furthest_move": "O by 0.38 Å"}, "saddle": {"its_unstable_mode_moves_most": "H", "hydrogen": [{"nearest_O_Å": 1.281, "next_O_Å": 2.88, "between_those_O_Å": 2.96, "nearest_O's_metals": "Zn at 1.94 Å (4 O), Zn at 1.96 Å (4 O), In at 2.09 Å (6 O)", "other_H_Å": 0.939, "Bader_charge_e": 0.37}, {"nearest_O_Å": 2.215, "its_metals": "In at 2.24 Å (5 O), In at 2.35 Å (5 O)", "other_H_Å": 0.939, "Bader_charge_e": -0.4}], "atoms_within_3.5_Å_of_the_moving_H_xyz": "H 0.00 0.00 0.00; H -0.57 0.50 0.55; O 0.87 -0.53 -0.77; In 0.22 2.43 -0.27; Zn 0.33 0.02 -2.58; In 2.69 0.00 0.10; Zn 0.82 -2.47 -0.75; O -0.99 -2.71 -0.02; In 0.04 0.69 2.82; O 1.96 0.02 2.22; O 0.32 1.94 -2.34; Zn -1.98 -1.83 -1.48; O 0.53 2.51 1.81; O 2.36 2.06 -0.21; O -1.49 -0.50 -2.77; O -1.89 2.51 -0.62; O -1.71 -0.39 2.78", "imaginary_wavenumber_cm⁻¹": 701}, "end": {"hydrogen_is": "one H on metal and a hydroxyl", "hydrogen": [{"nearest_O_Å": 1.005, "next_O_Å": 2.76, "between_those_O_Å": 2.94, "nearest_O's_metals": "Zn at 1.98 Å (4 O), Zn at 2.02 Å (4 O), In at 2.14 Å (6 O)", "other_H_Å": 1.36, "Bader_charge_e": 0.56}, {"nearest_O_Å": 2.329, "its_metals": "In at 2.03 Å (5 O), In at 2.13 Å (5 O)", "other_H_Å": 1.36, "Bader_charge_e": -0.5}]}, "end_over_the_start_eV": {"r²SCAN": 0.21, "HSE06": 0.14, "DD-PBE0": 0.14, "HISS": 0.16, "HSE06, relaxed": 0.14}, "barrier_eV": {"r²SCAN": 0.39, "HSE06": 0.37, "DD-PBE0": 0.38, "HISS": 0.41, "HSE06, relaxed": 0.38}, "barrier's_range_across_methods": {"eV": 0.04, "percent_of_their_mean": 10}, "zero-point_change_eV": -0.04, "rates": {"100 °C": {"prefactor_THz": 13.0, "log10_of_the_rate_per_second": {"r²SCAN": 7.8, "HSE06": 8.1, "DD-PBE0": 8.0, "HISS": 7.5, "HSE06, relaxed": 8.0}, "range_in_decades": 0.5, "H's_rate_over_D's": 2.8}, "250 °C": {"prefactor_THz": 6.5, "log10_of_the_rate_per_second": {"r²SCAN": 9.0, "HSE06": 9.2, "DD-PBE0": 9.2, "HISS": 8.9, "HSE06, relaxed": 9.2}, "range_in_decades": 0.4, "H's_rate_over_D's": 2.4}, "400 °C": {"prefactor_THz": 4.3, "log10_of_the_rate_per_second": {"r²SCAN": 9.7, "HSE06": 9.8, "DD-PBE0": 9.8, "HISS": 9.6, "HSE06, relaxed": 9.8}, "range_in_decades": 0.3, "H's_rate_over_D's": 2.1}}}, {"hop": "from H₂ to one H on metal and a hydroxyl", "saddles_on_the_way": 4, "at_the_highest": "a rearrangement on the way", "H_moves_Å": [1.27, 1.8], "film's_change": {"furthest_move": "O by 1.22 Å", "move_over_0.5_Å": "4 O and 2 Zn", "bonds_broken": "2 In–O and 3 Zn–O", "bonds_made": "1 In–O and 4 Zn–O"}, "saddle": {"its_unstable_mode_moves_most": "H", "hydrogen": [{"nearest_O_Å": 2.586, "its_metals": "In at 1.82 Å (5 O)", "other_H_Å": 2.191, "Bader_charge_e": -0.43}, {"nearest_O_Å": 0.974, "next_O_Å": 2.06, "between_those_O_Å": 2.74, "nearest_O's_metals": "Zn at 2.09 Å (4 O), Zn at 2.12 Å (5 O), In at 2.14 Å (5 O)", "other_H_Å": 2.191, "Bader_charge_e": 0.59}], "atoms_within_3.5_Å_of_the_moving_H_xyz": "H 0.00 0.00 0.00; In 1.06 1.23 -0.83; H -1.60 0.49 1.42; In 1.03 -0.19 2.22; O 1.55 1.64 1.26; O -0.77 -1.24 2.16; O 1.80 -1.35 -1.35; O -1.20 1.82 -1.48; O -2.55 0.64 1.26; In -2.78 0.55 -0.86; O 1.26 1.03 -2.96; O -2.63 -1.45 -1.60; O 2.94 -0.89 1.66", "imaginary_wavenumber_cm⁻¹": 123}, "end": {"hydrogen_is": "one H on metal and a hydroxyl", "hydrogen": [{"nearest_O_Å": 2.498, "its_metals": "In at 1.77 Å (5 O)", "other_H_Å": 2.148, "Bader_charge_e": -0.4}, {"nearest_O_Å": 0.982, "next_O_Å": 1.84, "between_those_O_Å": 2.62, "nearest_O's_metals": "Zn at 2.05 Å (5 O), Zn at 2.10 Å (4 O), In at 2.15 Å (5 O)", "other_H_Å": 2.148, "Bader_charge_e": 0.61}]}, "end_over_the_start_eV": {"r²SCAN": 0.14, "HSE06": 0.08, "DD-PBE0": 0.08, "HISS": 0.17, "HSE06, relaxed": 0.08}, "barrier_eV": {"r²SCAN": 0.77, "HSE06": 0.78, "DD-PBE0": 0.78, "HISS": 0.98, "HSE06, relaxed": 0.78}, "barrier's_range_across_methods": {"eV": 0.21, "percent_of_their_mean": 25}, "zero-point_change_eV": 0.0, "rates": {"100 °C": {"prefactor_THz": 5.0, "log10_of_the_rate_per_second": {"r²SCAN": 2.3, "HSE06": 2.2, "DD-PBE0": 2.2, "HISS": -0.5, "HSE06, relaxed": 2.1}, "range_in_decades": 2.8, "H's_rate_over_D's": 0.9}, "250 °C": {"prefactor_THz": 5.3, "log10_of_the_rate_per_second": {"r²SCAN": 5.3, "HSE06": 5.2, "DD-PBE0": 5.2, "HISS": 3.3, "HSE06, relaxed": 5.2}, "range_in_decades": 2.0, "H's_rate_over_D's": 1.0}, "400 °C": {"prefactor_THz": 5.3, "log10_of_the_rate_per_second": {"r²SCAN": 6.9, "HSE06": 6.9, "DD-PBE0": 6.9, "HISS": 5.4, "HSE06, relaxed": 6.9}, "range_in_decades": 1.5, "H's_rate_over_D's": 1.0}}}, {"hop": "H₂ moves to another place", "saddles_on_the_way": 1, "H_moves_Å": [5.04, 4.89], "film's_change": {"furthest_move": "Zn by 0.17 Å"}, "saddle": {"its_unstable_mode_moves_most": "H", "hydrogen": [{"nearest_O_Å": 2.016, "its_metals": "Zn at 2.08 Å (3 O)", "other_H_Å": 0.753, "Bader_charge_e": 0.01}, {"nearest_O_Å": 1.89, "its_metals": "Zn at 2.13 Å (4 O), Zn at 2.20 Å (3 O)", "other_H_Å": 0.753, "Bader_charge_e": -0.04}], "atoms_within_3.5_Å_of_the_moving_H_xyz": "H 0.00 0.00 0.00; H 0.22 0.29 0.66; O -1.88 -0.27 -0.68; Zn -1.44 1.49 -0.11; O 0.71 -2.13 0.07; Zn -1.40 -2.00 0.22; Zn 1.72 1.78 0.40; O 1.65 0.37 1.89; O 0.09 2.63 -0.41; In 2.48 -1.19 0.50; Zn 0.54 -1.27 2.61; O 2.83 0.55 -0.66; In -1.41 -0.35 -2.70; O 0.50 0.58 -3.00; O -1.21 -1.96 2.31", "imaginary_wavenumber_cm⁻¹": 234}, "end": {"hydrogen_is": "H₂", "hydrogen": [{"nearest_O_Å": 2.314, "other_H_Å": 0.747, "Bader_charge_e": -0.05}, {"nearest_O_Å": 2.205, "other_H_Å": 0.747, "Bader_charge_e": 0.02}]}, "end_over_the_start_eV": {"r²SCAN": 0.19, "HSE06": 0.21, "DD-PBE0": 0.21, "HISS": 0.23}, "barrier_eV": {"r²SCAN": 0.83, "HSE06": 0.85, "DD-PBE0": 0.85, "HISS": 0.97, "HSE06, relaxed": 0.85}, "barrier's_range_across_methods": {"eV": 0.14, "percent_of_their_mean": 16}, "zero-point_change_eV": -0.01, "rates": {"100 °C": {"prefactor_THz": 6.1, "log10_of_the_rate_per_second": {"r²SCAN": 1.5, "HSE06": 1.3, "DD-PBE0": 1.3, "HISS": -0.3, "HSE06, relaxed": 1.3}, "range_in_decades": 1.9, "H's_rate_over_D's": 1.2}, "250 °C": {"prefactor_THz": 6.3, "log10_of_the_rate_per_second": {"r²SCAN": 4.8, "HSE06": 4.6, "DD-PBE0": 4.6, "HISS": 3.4, "HSE06, relaxed": 4.6}, "range_in_decades": 1.3, "H's_rate_over_D's": 1.3}, "400 °C": {"prefactor_THz": 6.3, "log10_of_the_rate_per_second": {"r²SCAN": 6.6, "HSE06": 6.4, "DD-PBE0": 6.4, "HISS": 5.5, "HSE06, relaxed": 6.4}, "range_in_decades": 1.0, "H's_rate_over_D's": 1.3}}, "notes": ["At the end, relaxing in HSE06 led to another structure, with a move of 0.6 Å, so that has no value."]}]}], "note_on_the_runs": "A run of rough relaxations has up to four, with the time of all and the steps of the longest.", "run_times": ["rough r²SCAN relaxations of a search, in our DFT code, 9 runs (158 atoms): 134 to 641 s each on 8 vCPUs (AMD EPYC).", "rough r²SCAN bands, with their saddles and descents, in our DFT code, 30 runs (158 atoms): 125 to 1,881 s each on 8 vCPUs (AMD EPYC, Intel Xeon).", "r²SCAN saddle search and single point, in our DFT code, 3 runs (158 atoms): 292 to 401 s each on 8 vCPUs (Intel Xeon).", "single points in HSE06, DD-PBE0, HISS, with the search for lower states, in our DFT code (158 atoms): 38 s on one H100.", "HSE06 saddle search and single point, in our DFT code (158 atoms): 35 s on one H100.", "r²SCAN relaxation and single point, in our DFT code, 3 runs (158 atoms): 220 to 528 s each on 8 vCPUs (Intel Xeon).", "single points in HSE06, DD-PBE0, HISS, with the search for lower states, in our DFT code, 5 runs (158 atoms): 578 to 1,866 s each on 16 vCPUs (AMD EPYC, Intel Xeon).", "HSE06 relaxation and single point, in our DFT code, 3 runs (158 atoms): 577 to 881 s each on 16 vCPUs (Intel Xeon).", "the whole cell's rough r²SCAN force constants, by finite differences, in our DFT code, 2 runs (158 atoms): 9,734 to 9,904 s each on 4 vCPUs (AMD EPYC).", "the whole cell's rough r²SCAN force constants, by finite differences, in our DFT code, 2 runs (158 atoms): 169 to 187 s each on one H100.", "HSE06 saddle search and single point, in our DFT code, 2 runs (158 atoms): 516 to 1,260 s each on 16 vCPUs (AMD EPYC, Intel Xeon)."]}